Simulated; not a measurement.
{"series": "Reactions of Pt(CH3)2(cod) in the gas: insertion at Pt–CH3", "what_changes": "the other molecule", "about": "These values are gathered from the members' own records, and the series may have further members that aren't given here. A pair of members is compared in the methods that have both. The methods disagree on it if two put it in opposite orders, each by more than any stated margin, and it's otherwise too close to tell if one is within that margin. Signs are counted likewise. A percentage is null where the mean size is within the margin. Agreement between methods doesn't show that they're right.", "quantities": [{"quantity": "the reaction's enthalpy at 298 K, in kJ/mol", "methods_and_checks": ["Single points in def2-TZVPD in PySCF, on ωB97X-D3(BJ) structures (or in a few cases ωB97X-V's) that the learned potential OrbMol-v2 proposed, with harmonic thermal terms. Each is one reaction of free molecules in the gas, which was listed by rule, and the pair may react faster in another way. Against measurements on small molecules, ωB97M-V missed three of our five marks. Its reaction enthalpies are off by 7 kJ/mol on average (8%) in 27 cases with no transition metal, which passed, and by 20 (24%) in 14 with one, which missed. Its 16 rates of abstraction are off threefold on average, which passed. Its 12 other rates are off twentyfold, and their changes between like cases by 106%, which missed. The worst are its only two of transition metals: Ti(NMe2)4 with NH3 is ten million times too slow, for no known reason, and Fe(CO)4 with H2, which changes spin, 20,000 times too fast. Its 20 activation energies are off by 7 kJ/mol (42%), which missed. In that order CCSD(T), which lacks that Ti case, is off by 6%, 16%, elevenfold, eightfold and 21%. Four more cases have no calculated rate. Nearly all the rates are of silanes and germanes, and none is of Mo, W, Ru, Rh or Ir, nor of an exchange between centres, a silylation, an addition to an oxo or a transfer of O."], "members": [{"member": "Pt(CH3)2(cod) + SiCl2 → Pt(SiCl2CH3)(CH3)(cod) (cod is 1,5-cyclooctadiene, C8H12)", "note": "Its own record has doubts.", "ωB97M-V": -269.2, "PW6B95-D3(BJ)": -271.9, "PBE0-D3(BJ)": -282.2, "r²SCAN-D4": -278.9}, {"member": "Pt(CH3)2(cod) + SiF2 → Pt(SiF2CH3)(CH3)(cod) (cod is 1,5-cyclooctadiene, C8H12)", "note": "Its own record has doubts.", "ωB97M-V": -248.9, "PW6B95-D3(BJ)": -256.0, "PBE0-D3(BJ)": -265.1, "r²SCAN-D4": -270.6}, {"member": "Pt(CH3)2(cod) + SiH2 → Pt(SiH2CH3)(CH3)(cod) (cod is 1,5-cyclooctadiene, C8H12)", "note": "Its own record has doubts.", "ωB97M-V": -313.8, "PW6B95-D3(BJ)": -322.3, "PBE0-D3(BJ)": -330.4, "r²SCAN-D4": -333.3}, {"member": "Pt(CH3)2(cod) + SiHCl → Pt(SiHClCH3)(CH3)(cod) (cod is 1,5-cyclooctadiene, C8H12)", "note": "Its own record has doubts.", "ωB97M-V": -302.7, "PW6B95-D3(BJ)": -307.6, "PBE0-D3(BJ)": -316.7, "r²SCAN-D4": -316.2}], "agreement": {"margin": 4.0, "all methods": {"on_each_member's_sign": {"agree": 4, "disagree": 0}, "on_each_pair's_order": {"agree": 6, "disagree": 0}}, "PW6B95-D3(BJ) against ωB97M-V": {"on_each_member's_sign": {"agree": 4, "disagree": 0}, "on_each_pair's_order": {"agree": 6, "disagree": 0}, "mean_difference": -5.8, "mean_absolute_difference_as_percent_of_the_mean_size": 2.0, "mean_absolute_difference_in_changes_between_members_as_percent_of_their_mean_size": 8.6}, "PBE0-D3(BJ) against ωB97M-V": {"on_each_member's_sign": {"agree": 4, "disagree": 0}, "on_each_pair's_order": {"agree": 6, "disagree": 0}, "mean_difference": -14.9, "mean_absolute_difference_as_percent_of_the_mean_size": 5.3, "mean_absolute_difference_in_changes_between_members_as_percent_of_their_mean_size": 5.7}, "r²SCAN-D4 against ωB97M-V": {"on_each_member's_sign": {"agree": 4, "disagree": 0}, "on_each_pair's_order": {"agree": 6, "disagree": 0}, "mean_difference": -16.1, "mean_absolute_difference_as_percent_of_the_mean_size": 5.7, "mean_absolute_difference_in_changes_between_members_as_percent_of_their_mean_size": 18.4}}}, {"quantity": "the enthalpy of the fastest path's highest saddle over the free reactants at 298 K, in kJ/mol", "methods_and_checks": ["Single points in def2-TZVPD in PySCF, on ωB97X-D3(BJ) structures (or in a few cases ωB97X-V's) that the learned potential OrbMol-v2 proposed, with harmonic thermal terms. Each is one reaction of free molecules in the gas, which was listed by rule, and the pair may react faster in another way. Against measurements on small molecules, ωB97M-V missed three of our five marks. Its reaction enthalpies are off by 7 kJ/mol on average (8%) in 27 cases with no transition metal, which passed, and by 20 (24%) in 14 with one, which missed. Its 16 rates of abstraction are off threefold on average, which passed. Its 12 other rates are off twentyfold, and their changes between like cases by 106%, which missed. The worst are its only two of transition metals: Ti(NMe2)4 with NH3 is ten million times too slow, for no known reason, and Fe(CO)4 with H2, which changes spin, 20,000 times too fast. Its 20 activation energies are off by 7 kJ/mol (42%), which missed. In that order CCSD(T), which lacks that Ti case, is off by 6%, 16%, elevenfold, eightfold and 21%. Four more cases have no calculated rate. Nearly all the rates are of silanes and germanes, and none is of Mo, W, Ru, Rh or Ir, nor of an exchange between centres, a silylation, an addition to an oxo or a transfer of O."], "members": [{"member": "Pt(CH3)2(cod) + SiCl2 → Pt(SiCl2CH3)(CH3)(cod) (cod is 1,5-cyclooctadiene, C8H12)", "note": "Its own record has doubts.", "ωB97M-V": -44.7, "PW6B95-D3(BJ)": -55.7, "PBE0-D3(BJ)": -69.6, "r²SCAN-D4": -69.4}, {"member": "Pt(CH3)2(cod) + SiF2 → Pt(SiF2CH3)(CH3)(cod) (cod is 1,5-cyclooctadiene, C8H12)", "note": "Its own record has doubts.", "ωB97M-V": -25.0, "PW6B95-D3(BJ)": -35.5, "PBE0-D3(BJ)": -49.8, "r²SCAN-D4": -55.8}], "agreement": {"margin": 4.0, "all methods": {"on_each_member's_sign": {"agree": 2, "disagree": 0}, "on_each_pair's_order": {"agree": 1, "disagree": 0}}, "PW6B95-D3(BJ) against ωB97M-V": {"on_each_member's_sign": {"agree": 2, "disagree": 0}, "on_each_pair's_order": {"agree": 1, "disagree": 0}, "mean_difference": -10.8, "mean_absolute_difference_as_percent_of_the_mean_size": 30.8, "mean_absolute_difference_in_changes_between_members_as_percent_of_their_mean_size": 2.5}, "PBE0-D3(BJ) against ωB97M-V": {"on_each_member's_sign": {"agree": 2, "disagree": 0}, "on_each_pair's_order": {"agree": 1, "disagree": 0}, "mean_difference": -24.8, "mean_absolute_difference_as_percent_of_the_mean_size": 71.3, "mean_absolute_difference_in_changes_between_members_as_percent_of_their_mean_size": 0.5}, "r²SCAN-D4 against ωB97M-V": {"on_each_member's_sign": {"agree": 2, "disagree": 0}, "on_each_pair's_order": {"agree": 1, "disagree": 0}, "mean_difference": -27.8, "mean_absolute_difference_as_percent_of_the_mean_size": 79.6, "mean_absolute_difference_in_changes_between_members_as_percent_of_their_mean_size": 31.0}}}]}